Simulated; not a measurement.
{"formula": "RaPdCl5", "space_group": "Immm", "property": "magnetic ground state among collinear orders", "method": {"name": "r²SCAN+rVV10", "program": "dft", "known_error": "On insulators without a U in our tests, it told rightly whether a magnet has a net moment or is an antiferromagnet in 124 of 135, missed measured ordered moments by 0.4 μB on average, and gave an order to 9 of 22 that really have none."}, "notes": ["The moments are spins alone, and a site's is that within a sphere whose radius is about 0.4 of its atom's shortest bond.", "Nearly all the compounds of Ra from which the hull is built are copies of like elements' compounds, so a missing competing phase is likelier than usual."], "caution": "Some of these results are doubtful; see the notes after them.", "structure": {"cell": {"a": 5.065, "b": 6.687, "c": 10.776}, "sites": [["Ra", "2a", 0, 0, 0], ["Pd", "2c", 0.5, 0.5, 0], ["Cl", "2d", 0.5, 0, 0.5], ["Cl", "8l", 0, 0.2509, 0.3516]], "relaxed_in": "r²SCAN+rVV10", "starting_structure": "a guess, made by putting other elements into another crystal's structure, with its cell estimated from like compounds, by learned potentials and a fit to DFT's volumes"}, "values": {"magnetic_order": "antiferromagnetic", "kind_of_order_is_decided_in_this_method": true, "net_moment_μB_per_formula_unit": 0.0, "site_moments_μB": {"Pd": [0.2, -0.2]}, "list_of_orders": [{"order": "the ground state's order (spins opposed in all of the Pd–Pd pairs at 5.06 Å)", "energy_meV_per_magnetic_atom": -8.6}, {"order": "no moments", "energy_meV_per_magnetic_atom": 0}]}, "ground_state": {"method": "r²SCAN+rVV10", "program": "dft", "energy_above_hull_meV_per_atom": 0}, "notes_on_the_results": {"notes": ["By their coarse meshes of k-points, the list's energies can be several meV off.", "Spins are opposed in all of the Pd–Pd pairs at 5.06 Å and in none at 6.69 Å. The spins form alternating (101) layers, 4.6 Å apart. The pairs that Cl bridges at over 140° are Pd–Cl–Pd at 5.06 Å (180°), all opposed.", "This is the lowest state found from six collinear starts. The list's distances and energies, per Pd, are from rougher runs with fewer k-points, on the structure relaxed from parallel spins. With the two compared states relaxed and with the full k-points, this state lies 8.7 meV per Pd below the state without moments.", "Its bands and formation energy have no values with spin–orbit coupling, since the further runs for that didn't find the crystal's gap again, even without the coupling.", "In r²SCAN+rVV10, a gap as narrow as this crystal's is often half the real one, or less."]}}